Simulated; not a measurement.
{"film": "amorphous In–Zn oxide (In:Zn = 1:2)", "defect": "one added F", "method": "Plane-wave PAW DFT in our DFT code, at the one k-point (¼, ¼, ¼) and at the film's own fixed lattice. r²SCAN found the structures, with the middle of a smooth cutoff at 330 eV in the searches and then at 540 eV. HSE06, DD-PBE0 and HISS are single points at those structures, at 510 eV. DD-PBE0 has 1/ε∞ = 0.249 of exact exchange, by the film's calculated ε∞, and HISS is a double range-separated hybrid. An even number of electrons was relaxed without spin, and then tested for a lower magnetic state in r²SCAN, but not in the hybrids. \"HSE06, relaxed\" is no single point, but has each structure converged again in HSE06. At each charge DFT relaxed starting structures about the site. Where a first round of those gave a form of the wanted sort, with an even number of electrons, a learned potential proposed more. The lowest form of that sort was taken, which needn't be the lowest in the cell. Where hops were searched, it then settled, step by step, into any lower minimum that it reaches with its charge kept, either over less than 0.2 eV or, if that minimum is no hop away, by a way no higher than its lowest hop. The film wasn't annealed about it. Only the ion F⁻ was searched, between the film's atoms or in the place of an O that it pushes out. The first starts lay within about 3.5 Å of the chosen O, and were followed wherever they relaxed to. A hop moves the defect by over 1.5 Å, or changes which anions are bonded to each other. It keeps its charge all the way, and in r²SCAN has a barrier back of at least 0.15 eV. Ways on which the charge leaves for a band weren't aimed at, and don't count. A move of under 2.5 Å counts only if the ion both loses a metal and gains one. Changing places with an O was hardly searched. A hop may only cross the void that it's in, and leaving that can take several times as much, so the lowest doesn't show how mobile it is. A hop's barrier is r²SCAN's highest saddle over the start, with no zero-point energy or correction for images. Where it has several, those within 0.1 eV of that one were tested too, and some lower ones, as where its prefactor is large. Its rate adds the waiting time over any of them that lengthens the wait by a quarter or more in some method. An untested one may still be the slowest. A rate is along that one way, and counts no time in any minimum but the start. A hop's end may fall further. A single hop may be undone, so these aren't the activation energies of diffusion. Rates are from harmonic transition-state theory with quantum modes and no thermal expansion, times Skodje and Truhlar's tunnelling factor for a parabolic barrier. A prefactor is one saddle's rate divided by exp(−barrier/kT), so it includes the zero-point energy, which the barrier leaves out. Every method's rate has r²SCAN's prefactor, in which any other mode within 15 cm⁻¹ of zero counts as 15. A hop is a site's lowest of its sort in r²SCAN, even where the defect would sooner ionise. A site has no value where none of that sort was converged, and may have none where its search suggests a lower one, so those that have one needn't be typical. Nor has it one in a method in which the hop is shallow, with a filled level at its start or a counted saddle over the conduction edge or within 0.3 eV of it. Of a site's hops that end with the same sort of bonds among anions, only the lowest counts, and none does where a lower way was left unjoined. Two sites that lead to one form and hop count once. Each quantity is over the sites that have it in all the methods shown, if there are at least four, and a method that lacks over a fifth of its sites isn't shown. Any groups are by the metals about the defect's anion at the start.", "film's_making": "The film is modelled by 7 cubic, periodic and stoichiometric cells of 156 atoms, with no surface and no hydrogen of their own. A learned potential cooled each from a melt, at 10 K/ps from 1,900 to 700 K, at no pressure. 1 more of this film's cells was dropped for beginning to crystallise. r²SCAN relaxed the cells to zero pressure, though a cube keeps a shear stress of about 1 GPa, and aged them: it put a vacancy (neutral, and +2) or a proton at each O, or a hydride beside each metal atom, relaxed, undid that and relaxed again, and kept any form that was over 0.04 eV lower with no O–O or metal–metal bond. A wider search can still find lower ones. A sputtered or ALD film isn't made so, and its structure may differ.", "known_errors": {"hops": "At 14 sites of seven such defects in two compositions, r²SCAN's search was repeated with about twice the starts and paths. Two, of F and Cl in an O's place, found lower starts and hadn't ended. Of the others' 14 lowest barriers, eight stayed within 0.05 eV, and six fell, by 3 to 23%, so a lower hop is often missed. Converged again in cells four times as large, in r²SCAN at the lower cutoff, 13 barriers moved by 0.06 eV (root mean square; 4% of their mean), and one of them by about 20%. Another, which moves 26 atoms, didn't converge there. At the same structures, 94 r²SCAN barriers, none of them O₂'s, differed in VASP by 0.05 eV (root mean square; 4% of their mean), and the oxide ion's by 9%. Against the RPA at the same structures, 131 barriers of F, Cl, N₂ and the oxide ion differed by 8% in r²SCAN, 4% in HSE06, 5% in DD-PBE0 and 14% in HISS (root mean squares, over their mean of 1.3 eV). These defects' prefactors weren't tested, and nor was the harmonic approximation."}, "lab_check": {"hops": "We know of no measured barrier or rate that is surely this defect's, so these values are unchecked."}, "density_g/cm³": 6.17, "sites": "14 in 7 cells, each an O that was chosen at random, apart from its cell's others", "of_which_are_in_a_lower_form_of_their_cell,_to_which_the_defect_led,_and_needn't_be_typical": 3, "sites_at_which_a_hop_was_found,_by_charge": {"−1": 14}, "the barrier of the lowest hop found at charge −1 (F moves to another place), in eV": {"sites": 12, "mean": {"r²SCAN": 0.97, "HSE06": 0.98, "DD-PBE0": 0.98, "HISS": 1.0, "HSE06, relaxed": 0.97}, "standard_deviation": {"r²SCAN": 0.38, "HSE06": 0.39, "DD-PBE0": 0.39, "HISS": 0.43, "HSE06, relaxed": 0.38}, "least": {"r²SCAN": 0.42, "HSE06": 0.43, "DD-PBE0": 0.43, "HISS": 0.39, "HSE06, relaxed": 0.44}, "most": {"r²SCAN": 1.67, "HSE06": 1.75, "DD-PBE0": 1.75, "HISS": 1.96, "HSE06, relaxed": 1.75}}, "log10 of the rate per second of the lowest hop found at charge −1 (F moves to another place), at 100 °C": {"sites": 12, "mean": {"r²SCAN": -0.2, "HSE06": -0.3, "DD-PBE0": -0.3, "HISS": -0.6, "HSE06, relaxed": -0.2}, "standard_deviation": {"r²SCAN": 5.1, "HSE06": 5.1, "DD-PBE0": 5.1, "HISS": 5.6, "HSE06, relaxed": 5.1}}, "log10 of the rate per second of the lowest hop found at charge −1 (F moves to another place), at 250 °C": {"sites": 12, "mean": {"r²SCAN": 3.6, "HSE06": 3.5, "DD-PBE0": 3.5, "HISS": 3.3, "HSE06, relaxed": 3.6}, "standard_deviation": {"r²SCAN": 3.7, "HSE06": 3.7, "DD-PBE0": 3.7, "HISS": 4.0, "HSE06, relaxed": 3.6}}, "log10 of the rate per second of the lowest hop found at charge −1 (F moves to another place), at 400 °C": {"sites": 12, "mean": {"r²SCAN": 5.7, "HSE06": 5.6, "DD-PBE0": 5.6, "HISS": 5.4, "HSE06, relaxed": 5.6}, "standard_deviation": {"r²SCAN": 2.9, "HSE06": 2.9, "DD-PBE0": 2.9, "HISS": 3.1, "HSE06, relaxed": 2.9}}}